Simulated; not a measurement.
{"series": "Wet etching by F⁻, with 3 further water molecules: Si–NHSiH₃, with NH₂ or F on the centre", "what_changes": "the number of F groups on the centre", "about": "These values are gathered from the members' own records, and the series may have further members that aren't given here. A pair of members is compared in the methods that have both. The methods disagree on it if two put it in opposite orders, each by more than any stated margin, and it's otherwise too close to tell if one is within that margin. Signs are counted likewise. A percentage is null where the mean size is within the margin. Agreement between methods doesn't show that they're right.", "quantities": [{"quantity": "the free-energy barrier at 25 °C, in kJ/mol, as the largest rise from the separate reactants, their complex or an intermediate", "methods_and_checks": ["Each cluster is a free molecule, whose name gives the bond that breaks after a dash, or as atoms 1 and 2 of its SMILES, and one step's rate isn't a film's etch rate. The functionals' values are def2-TZVPD single points by PySCF 2.15.1, in SMD water unless another continuum is named, on B3LYP-D4's structures, which a learned potential proposed, and with B3LYP-D4's vibrations. Any CCSD(T) is Psi4 1.11's DLPNO, with MP2's correction to the basis limit and ωB97M-V's solvation. The separate reactants are the cluster alone, and the etchant with its waters, each at 1 mol/L but for water, which is pure. Every method's barrier is along the path whose top is the lowest found by ωB97M-V, though it may start from a minimum beside that path, and every method's highest free energy is on that same path, which needn't be the lowest by the other methods. These calculations missed their check against measurements. ωB97M-V's barriers are 13 kJ/mol (17%) off on average for molecules in water, and order 49 of 53 clearly different pairs rightly, but its differences are about as far off as the measured ones are large. Against films' etch rates it's 27 kJ/mol (30%) off for Si, Ge and their compounds, and 44 (54%) too low for metals' oxides. It orders only 24 of 35 clear pairs of films rightly, and wrongly makes nitride faster than silica in dilute HF, and Ge slower than Si in H₂O₂."], "members": [{"member": "Si(NH₂)₃–NHSiH₃", "note": "Associative.", "ωB97M-V": 85.3, "PBE0-D3(BJ)": 85.6, "r²SCAN-D4": 77.5, "LC-ωPBE-D3(BJ)": 93.7, "CCSD(T)": 92.0, "ωB97M-V in C-PCM": 94.1}, {"member": "Si(NH₂)₂F–NHSiH₃", "note": "Associative.", "ωB97M-V": 71.7, "PBE0-D3(BJ)": 73.9, "r²SCAN-D4": 69.0, "LC-ωPBE-D3(BJ)": 74.5, "CCSD(T)": 79.0, "ωB97M-V in C-PCM": 71.0}, {"member": "Si(NH₂)F₂–NHSiH₃", "note": "Associative.", "ωB97M-V": 62.0, "PBE0-D3(BJ)": 60.9, "r²SCAN-D4": 61.1, "LC-ωPBE-D3(BJ)": 62.6, "CCSD(T)": 68.0, "ωB97M-V in C-PCM": 60.9}, {"member": "SiF₃–NHSiH₃", "note": "Associative. Its record lists a doubt.", "ωB97M-V": 49.8, "PBE0-D3(BJ)": 45.1, "r²SCAN-D4": 34.0, "LC-ωPBE-D3(BJ)": 44.9, "CCSD(T)": 58.1, "ωB97M-V in C-PCM": 48.4}], "agreement": {"margin": 4.0, "all methods": {"on_each_member's_sign": {"agree": 4, "disagree": 0}, "on_each_pair's_order": {"agree": 6, "disagree": 0}}, "PBE0-D3(BJ) against ωB97M-V": {"on_each_member's_sign": {"agree": 4, "disagree": 0}, "on_each_pair's_order": {"agree": 6, "disagree": 0}, "mean_difference": -0.825, "mean_absolute_difference_as_percent_of_the_mean_size": 3.1, "mean_absolute_difference_in_changes_between_members_as_percent_of_their_mean_size": 19.0}, "r²SCAN-D4 against ωB97M-V": {"on_each_member's_sign": {"agree": 4, "disagree": 0}, "on_each_pair's_order": {"agree": 6, "disagree": 0}, "mean_difference": -6.8, "mean_absolute_difference_as_percent_of_the_mean_size": 10.1, "mean_absolute_difference_in_changes_between_members_as_percent_of_their_mean_size": 42.9}, "LC-ωPBE-D3(BJ) against ωB97M-V": {"on_each_member's_sign": {"agree": 4, "disagree": 0}, "on_each_pair's_order": {"agree": 6, "disagree": 0}, "mean_difference": 1.73, "mean_absolute_difference_as_percent_of_the_mean_size": 6.2, "mean_absolute_difference_in_changes_between_members_as_percent_of_their_mean_size": 36.2}, "CCSD(T) against ωB97M-V": {"on_each_member's_sign": {"agree": 4, "disagree": 0}, "on_each_pair's_order": {"agree": 6, "disagree": 0}, "mean_difference": 7.08, "mean_absolute_difference_as_percent_of_the_mean_size": 10.5, "mean_absolute_difference_in_changes_between_members_as_percent_of_their_mean_size": 6.5}, "ωB97M-V in C-PCM against ωB97M-V": {"on_each_member's_sign": {"agree": 4, "disagree": 0}, "on_each_pair's_order": {"agree": 6, "disagree": 0}, "mean_difference": 1.4, "mean_absolute_difference_as_percent_of_the_mean_size": 4.5, "mean_absolute_difference_in_changes_between_members_as_percent_of_their_mean_size": 26.7}}}, {"quantity": "the path's highest free energy above the separate reactants at 25 °C, in kJ/mol", "methods_and_checks": ["Each cluster is a free molecule, whose name gives the bond that breaks after a dash, or as atoms 1 and 2 of its SMILES, and one step's rate isn't a film's etch rate. The functionals' values are def2-TZVPD single points by PySCF 2.15.1, in SMD water unless another continuum is named, on B3LYP-D4's structures, which a learned potential proposed, and with B3LYP-D4's vibrations. Any CCSD(T) is Psi4 1.11's DLPNO, with MP2's correction to the basis limit and ωB97M-V's solvation. The separate reactants are the cluster alone, and the etchant with its waters, each at 1 mol/L but for water, which is pure. Every method's barrier is along the path whose top is the lowest found by ωB97M-V, though it may start from a minimum beside that path, and every method's highest free energy is on that same path, which needn't be the lowest by the other methods. These calculations missed their check against measurements. ωB97M-V's barriers are 13 kJ/mol (17%) off on average for molecules in water, and order 49 of 53 clearly different pairs rightly, but its differences are about as far off as the measured ones are large. Against films' etch rates it's 27 kJ/mol (30%) off for Si, Ge and their compounds, and 44 (54%) too low for metals' oxides. It orders only 24 of 35 clear pairs of films rightly, and wrongly makes nitride faster than silica in dilute HF, and Ge slower than Si in H₂O₂."], "members": [{"member": "Si(NH₂)₃–NHSiH₃", "ωB97M-V": 85.3, "PBE0-D3(BJ)": 85.6, "r²SCAN-D4": 77.5, "LC-ωPBE-D3(BJ)": 93.7, "CCSD(T)": 92.0, "ωB97M-V in C-PCM": 94.1}, {"member": "Si(NH₂)₂F–NHSiH₃", "ωB97M-V": 71.7, "PBE0-D3(BJ)": 73.7, "r²SCAN-D4": 67.9, "LC-ωPBE-D3(BJ)": 74.5, "CCSD(T)": 79.0, "ωB97M-V in C-PCM": 71.0}, {"member": "Si(NH₂)F₂–NHSiH₃", "ωB97M-V": 52.5, "PBE0-D3(BJ)": 55.0, "r²SCAN-D4": 48.0, "LC-ωPBE-D3(BJ)": 59.4, "CCSD(T)": 61.6, "ωB97M-V in C-PCM": 48.9}, {"member": "SiF₃–NHSiH₃", "ωB97M-V": 21.0, "PBE0-D3(BJ)": 21.3, "r²SCAN-D4": 16.4, "LC-ωPBE-D3(BJ)": 23.7, "CCSD(T)": 29.3, "ωB97M-V in C-PCM": 23.9}], "agreement": {"margin": 4.0, "all methods": {"on_each_member's_sign": {"agree": 4, "disagree": 0}, "on_each_pair's_order": {"agree": 6, "disagree": 0}}, "PBE0-D3(BJ) against ωB97M-V": {"on_each_member's_sign": {"agree": 4, "disagree": 0}, "on_each_pair's_order": {"agree": 6, "disagree": 0}, "mean_difference": 1.27, "mean_absolute_difference_as_percent_of_the_mean_size": 2.2, "mean_absolute_difference_in_changes_between_members_as_percent_of_their_mean_size": 3.9}, "r²SCAN-D4 against ωB97M-V": {"on_each_member's_sign": {"agree": 4, "disagree": 0}, "on_each_pair's_order": {"agree": 6, "disagree": 0}, "mean_difference": -5.17, "mean_absolute_difference_as_percent_of_the_mean_size": 9.0, "mean_absolute_difference_in_changes_between_members_as_percent_of_their_mean_size": 5.7}, "LC-ωPBE-D3(BJ) against ωB97M-V": {"on_each_member's_sign": {"agree": 4, "disagree": 0}, "on_each_pair's_order": {"agree": 6, "disagree": 0}, "mean_difference": 5.2, "mean_absolute_difference_as_percent_of_the_mean_size": 9.0, "mean_absolute_difference_in_changes_between_members_as_percent_of_their_mean_size": 10.0}, "CCSD(T) against ωB97M-V": {"on_each_member's_sign": {"agree": 4, "disagree": 0}, "on_each_pair's_order": {"agree": 6, "disagree": 0}, "mean_difference": 7.85, "mean_absolute_difference_as_percent_of_the_mean_size": 13.6, "mean_absolute_difference_in_changes_between_members_as_percent_of_their_mean_size": 3.9}, "ωB97M-V in C-PCM against ωB97M-V": {"on_each_member's_sign": {"agree": 4, "disagree": 0}, "on_each_pair's_order": {"agree": 6, "disagree": 0}, "mean_difference": 1.85, "mean_absolute_difference_as_percent_of_the_mean_size": 6.9, "mean_absolute_difference_in_changes_between_members_as_percent_of_their_mean_size": 19.2}}}]}